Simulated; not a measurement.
{"series": "Adsorption of the disubstituted silanes, SiH2X2, on amorphous HfO₂ with 6.7 OH per nm²", "what_changes": "the group X", "about": "These values are gathered from the members' own records, and the series may have further members that aren't given here. A pair of members is compared in the methods that have both. The methods disagree on it if two put it in opposite orders, each by more than any stated margin, and it's otherwise too close to tell if one is within that margin. Signs are counted likewise. A percentage is null where the mean size is within the margin. Agreement between methods doesn't show that they're right.", "quantities": [{"quantity": "adsorption energy, in eV", "methods_and_checks": ["Plane-wave PAW DFT, with one adsorbate in a periodic slab's cell. A learned potential proposed the poses, r²SCAN+rVV10 relaxed the best, and the other functionals took its lowest structure, which they relaxed again on metals and left as it was elsewhere, so another form may be lower in them. Each value is for the lowest structure found in which the adsorbate stays whole, counted from the clean slab and the free adsorbate, and is negative for binding. A member that reacted in every start, or in effect in its lowest structure, is missing. Reactions weren't searched for and no barrier was calculated, so a member with no remark on a lower product may be only metastable too. Members can also differ in their cell, as each one's coverage shows, and unlike surfaces in their slab's thickness and in how fully they're ended."], "members": [{"member": "SiH2(NMe2)2", "note": "0.8 per nm²; N bonded to the surface's Hf at 2.64 Å, reaching below the outermost atoms; its class is unchecked against measurements", "r²SCAN+rVV10": -1.14, "rev-vdW-DF2": -0.88, "RPBE-D3": -1.04, "HSE06-D3": -1.28, "ωB97M-V": -1.28}, {"member": "SiH2(NEt2)2", "note": "0.4 per nm²; H bonded to the surface's Hf at 2.33 Å, hydrogen-bonded; its class is unchecked against measurements", "r²SCAN+rVV10": -1.34, "rev-vdW-DF2": -1.11, "RPBE-D3": -1.33, "HSE06-D3": -1.59, "ωB97M-V": -1.44}, {"member": "SiH2(NHtBu)2", "note": "0.4 per nm²; N bonded to the surface's Hf at 2.81 Å, hydrogen-bonded, reaching below the outermost atoms; its class is unchecked against measurements", "r²SCAN+rVV10": -1.35, "rev-vdW-DF2": -1.06, "RPBE-D3": -1.24, "HSE06-D3": -1.57, "ωB97M-V": -1.38}], "agreement": {"margin": 0.05, "all methods": {"on_each_member's_sign": {"agree": 3, "disagree": 0}, "on_each_pair's_order": {"agree": 2, "disagree": 0, "too_close_to_tell": 1}}, "rev-vdW-DF2 against r²SCAN+rVV10": {"on_each_member's_sign": {"agree": 3, "disagree": 0}, "on_each_pair's_order": {"agree": 2, "disagree": 0, "too_close_to_tell": 1}, "mean_difference": 0.26, "mean_absolute_difference_as_percent_of_the_mean_size": 20.4, "mean_absolute_difference_in_changes_between_members_as_percent_of_their_mean_size": 28.6}, "RPBE-D3 against r²SCAN+rVV10": {"on_each_member's_sign": {"agree": 3, "disagree": 0}, "on_each_pair's_order": {"agree": 2, "disagree": 0, "too_close_to_tell": 1}, "mean_difference": 0.0733, "mean_absolute_difference_as_percent_of_the_mean_size": 5.7, "mean_absolute_difference_in_changes_between_members_as_percent_of_their_mean_size": 47.6}, "HSE06-D3 against r²SCAN+rVV10": {"on_each_member's_sign": {"agree": 3, "disagree": 0}, "on_each_pair's_order": {"agree": 2, "disagree": 0, "too_close_to_tell": 1}, "mean_difference": -0.203, "mean_absolute_difference_as_percent_of_the_mean_size": 15.9, "mean_absolute_difference_in_changes_between_members_as_percent_of_their_mean_size": 52.4}, "ωB97M-V against r²SCAN+rVV10": {"on_each_member's_sign": {"agree": 3, "disagree": 0}, "on_each_pair's_order": {"agree": 2, "disagree": 0, "too_close_to_tell": 1}, "mean_difference": -0.09, "mean_absolute_difference_as_percent_of_the_mean_size": 7.0, "mean_absolute_difference_in_changes_between_members_as_percent_of_their_mean_size": 52.4}}}]}